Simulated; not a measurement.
{"property": "segregation of a dopant, solute or vacancy to a planar fault", "host": "InN", "host_structure": "wurtzite", "fault": "inversion domain boundary of the type IDB* on (1 0 -1 0)", "guest": "Si on a site of N, at a charge of −1", "series": ["Guests on sites of N at the inversion domain boundary of the type IDB* on (1 0 -1 0) in wurtzite InN"], "definition": "A segregation energy is that of the cell with the guest at a site, less that with it at the reference, 8.2 Å from the fault's middle. A negative one means that the fault binds the guest. The two elements change places across the boundary, and one side is shifted by c/2, so that as built no like atoms bond. The cell has a uniform background of opposite charge, and no free carriers. The record is for this charge alone, which needn't be the stable one.", "method": "r²SCAN, with plane waves and PAW, in a fixed periodic cell of 288 sites, in which the faults lie 18 Å apart and the guest 10.6 Å from its images. The learned potential PET-MAD, which knows no charge, relaxed 24 starts, with the guest or its neighbours pushed off each site. r²SCAN relaxed every atom, from each ideal site, shaken and without symmetry. The plane waves faded out smoothly about a cutoff of 510 eV, with Gaussian smearing of 0.01 eV, and energies are taken to zero width. The k-mesh was 2×2×1, shifted off Γ. The DFT code's search for lower electronic states ran on each final structure, and included magnetic ones. HSE06 and PBEsol repeated the main sites as single points on r²SCAN's structures, at 480 and 480 eV. The structures were scaled by 0.998 for PBEsol, which brings the pure host to that functional's own volume. There is no spin–orbit coupling, and no vibration or temperature. Neighbours are listed out to 2.64 Å, or to 1.22 times the nearest one's distance if that is more.", "known_errors": "No segregation energy has been checked against a measurement. Wider or longer cells moved ten guests' energies by 0.003 eV (3%) on average, and at most by 0.019. A search with about three times the starts, and harder shakes, changed one of 32 cases drawn at random by over 0.01 eV: an interstitial H, by 0.08. None of those guests had a lone pair.", "segregation_energy_on_the_site_nearest_the_fault's_middle_eV": {"r2SCAN": 0.172, "HSE06": 0.213, "PBEsol": 0.14}, "agreement": "The methods agree on the sign. They span 0.073, or 42% of their mean size.", "lowest_site_near_the_fault": {"height_ang": -5.15, "segregation_energy_eV": {"r2SCAN": -0.006, "HSE06": -0.007, "PBEsol": -0.005}}, "sites": [{"height_ang": -1.08, "segregation_energy_eV": {"r2SCAN": 0.172, "HSE06": 0.213, "PBEsol": 0.14}, "r2SCAN": {"without_the_guest": {"neighbours_ang": "2 In at 2.141, 1 In at 2.161, 1 In at 2.207", "bader_charge_e": -1.56}, "neighbours_ang": "2 In at 2.416, 1 In at 2.427, 1 In at 2.548", "move_off_the_site_ang": 0.35, "bader_charge_e": -0.7, "gap_on_a_mesh_that_misses_the_band_edges_eV": 0.4}}, {"height_ang": -2.08, "segregation_energy_eV": {"r2SCAN": -0.001, "HSE06": 0.011, "PBEsol": 0.014}, "r2SCAN": {"without_the_guest": {"neighbours_ang": "2 In at 2.145, 2 In at 2.166", "bader_charge_e": -1.55}, "neighbours_ang": "2 In at 2.415, 2 In at 2.438", "move_off_the_site_ang": 0.07, "bader_charge_e": -0.56, "gap_on_a_mesh_that_misses_the_band_edges_eV": 0.49}}, {"height_ang": -4.13, "segregation_energy_eV": {"r2SCAN": 0.026}, "r2SCAN": {"without_the_guest": {"neighbours_ang": "2 In at 2.160, 2 In at 2.167", "bader_charge_e": -1.55}, "neighbours_ang": "2 In at 2.426, 1 In at 2.436, 1 In at 2.444", "move_off_the_site_ang": 0.05, "bader_charge_e": -0.6, "gap_on_a_mesh_that_misses_the_band_edges_eV": 0.46}}, {"height_ang": -5.15, "segregation_energy_eV": {"r2SCAN": -0.006, "HSE06": -0.007, "PBEsol": -0.005}, "r2SCAN": {"without_the_guest": {"neighbours_ang": "3 In at 2.160, 1 In at 2.171", "bader_charge_e": -1.55}, "neighbours_ang": "2 In at 2.426, 1 In at 2.432, 1 In at 2.444", "move_off_the_site_ang": 0.06, "bader_charge_e": -0.59, "gap_on_a_mesh_that_misses_the_band_edges_eV": 0.49}}, {"height_ang": -7.2, "segregation_energy_eV": {"r2SCAN": 0.005}, "r2SCAN": {"without_the_guest": {"neighbours_ang": "3 In at 2.162, 1 In at 2.170", "bader_charge_e": -1.55}, "neighbours_ang": "2 In at 2.426, 1 In at 2.431, 1 In at 2.445", "move_off_the_site_ang": 0.05, "bader_charge_e": -0.6, "gap_on_a_mesh_that_misses_the_band_edges_eV": 0.47}}, {"height_ang": -8.22, "role": "the reference", "stands_at_eV": 0.0, "r2SCAN": {"without_the_guest": {"neighbours_ang": "3 In at 2.161, 1 In at 2.171", "bader_charge_e": -1.55}, "neighbours_ang": "2 In at 2.426, 1 In at 2.431, 1 In at 2.444", "move_off_the_site_ang": 0.06, "bader_charge_e": -0.59, "gap_on_a_mesh_that_misses_the_band_edges_eV": 0.48}}], "clean_fault_r2SCAN": {"energy_mJ_per_m2": 209, "expansion_along_the_normal_ang": 0.058, "volume_for_each_site_ang3": 15.64}, "perfect_crystal_r2SCAN": {"space_group": "P6_3mc (186)", "unstrained_cell_to_which_the_indices_refer": {"a_ang": 3.548, "b_ang": 3.548, "c_ang": 5.722, "alpha": 90.0, "beta": 90.0, "gamma": 120.0}, "bulk_modulus_at_fixed_shape_and_sites_GPa": 140, "unstrained_gap_eV": 0.08}, "structures_r2SCAN": {"about": "The atoms are those nearest the guest, in Å from it, with z along the fault's normal.", "cell_ang": [[10.643, 0.0, 0.0], [0.0, 11.444, 0.0], [0.0, 0.0, 36.984]], "at_a_height_of_-1.08_ang": ["Si 0.000 0.000 0.000", "In -2.007 -0.457 -1.265", "In 2.007 -0.457 -1.265", "In 0.000 0.418 2.391", "In 0.000 2.547 -0.086", "In 0.000 -3.044 -0.126", "N 0.000 2.629 2.137", "N -1.854 -2.639 -1.206", "N 1.854 -2.639 -1.206", "N 3.618 0.343 -0.111", "N -3.618 0.343 -0.111", "N -1.841 -0.337 3.212", "N 1.841 -0.337 3.212", "N -1.832 0.320 -3.278", "N 1.832 0.320 -3.278", "N 0.000 -3.198 2.063", "N -1.775 3.261 -1.120", "N 1.775 3.261 -1.120"], "at_the_reference": ["Si 0.000 0.000 0.000", "In 1.954 -0.822 1.180", "In -1.954 -0.822 1.180", "In 0.000 -0.824 -2.287", "In 0.000 2.444 0.022", "In 0.000 -3.487 0.019", "N 3.611 -0.030 0.030", "N -3.611 -0.030 0.030", "N 0.000 2.964 -2.100", "N -1.825 2.968 1.086", "N 1.825 2.968 1.086", "N 1.822 -0.040 -3.179", "N -1.822 -0.040 -3.179", "N 0.000 -3.002 -2.113", "N 1.830 -3.000 1.097", "N -1.830 -3.000 1.097", "N 1.836 -0.036 3.208", "N -1.836 -0.036 3.208"]}, "run_times": ["r²SCAN relaxation of the perfect crystal, in the DFT code (4 atoms): 14 s on 8 vCPUs (AMD EPYC).", "a search of a boundary's structures on the learned potential PET-MAD (48 atoms): 53 s on 16 vCPUs (AMD EPYC).", "r²SCAN relaxation of a fault, with single points of it and of the perfect crystal, in the DFT code (48 atoms): 321 s on 16 vCPUs (AMD EPYC).", "a search of a guest's sites and forms on the learned potential PET-MAD (288 atoms): 208 s on 16 vCPUs (AMD EPYC).", "r²SCAN runs of the wide cell without a guest, in the DFT code, 2 runs (288 atoms): 36 to 540 s each on 16 vCPUs (AMD EPYC, Intel Xeon).", "r²SCAN relaxation and single point of a guest at one site, in the DFT code, 6 runs (288 atoms): 1,260 to 3,073 s each on 16 vCPUs (AMD EPYC, Intel Xeon).", "HSE06 single points on r²SCAN's structures, in the DFT code (288 atoms): 181 s on one H100.", "PBEsol search for the perfect crystal's volume, in the DFT code (4 atoms): 5 s on 8 vCPUs (AMD EPYC).", "PBEsol single points on r²SCAN's structures, in the DFT code, 4 runs (288 atoms): 533 to 1,515 s each on 16 vCPUs (AMD EPYC, Intel Xeon)."]}